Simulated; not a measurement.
{"film": "amorphous In–Ga–Zn oxide (In:Ga:Zn = 5:1:6)", "defect": "an oxygen vacancy", "series": "Oxygen vacancies in amorphous In–Ga–Zn oxide (In:Ga:Zn = 5:1:6), from site to site", "method": "Plane-wave PAW DFT in our DFT code, at the one k-point (¼, ¼, ¼) and at the film's own fixed lattice. r²SCAN found the structures, with the middle of a smooth cutoff at 330 eV in the searches and then at 540 eV. HSE06, DD-PBE0 and HISS are single points at those structures, at 510 eV. DD-PBE0 has 1/ε∞ = 0.256 of exact exchange, by the film's calculated ε∞, and HISS is a double range-separated hybrid. An even number of electrons was relaxed without spin, and then tested for a lower magnetic state in r²SCAN, but in the hybrids only at saddles with a narrow gap. \"HSE06, relaxed\" is no single point, but has each structure converged again in HSE06. At each charge DFT relaxed starting structures about the site, and for a full shell that stayed there a learned potential proposed more. The lowest form at the site was taken, which needn't be the lowest in the cell. Where hops were searched, it then settled, step by step, into any lower minimum that it reaches with its electrons kept, either over less than 0.2 eV or, if that minimum is no hop away, by a way no higher than its lowest hop. Values are for the settled form unless they say otherwise. A vacancy lies at that O site of the perfect film which is left over when all O are matched to those by the least movement, so it can move while trapped electrons stay on some of the same metals. An ionised one often settles at another site, and its main level then includes that move. Annealing, which wasn't done, would let an ionised one find lower sites and the glass close up further about it, and so raise its levels. A hop moves an O or H by over 1.5 Å to another site, or changes what an H is bonded to. It keeps any trapped electrons at every minimum and saddle on its way, and in r²SCAN has a barrier back of at least 0.15 eV. Its barrier is r²SCAN's highest saddle over the start, with no zero-point energy or correction for images. Where it has several, those within 0.1 eV of that one were tested too, and some lower ones, as where its prefactor is large. Its rate adds the waiting time over any of them that lengthens the wait by a quarter or more in some method. An untested one may still be the slowest. A rate is along that one way, and counts no time in any minimum but the start. A hop's end may fall further. A single hop may be undone, so these aren't the activation energies of diffusion. Climbing-image nudged elastic bands (NEBs) ran towards the likeliest neighbouring minima. A saddle was sought at each hump, and any that converged was relaxed down both sides, until saddles, or NEBs with no hump, joined the two ends, or a few rounds had run. The lowest hops found are given, with each sort of end in turn. Rates are from harmonic transition-state theory with quantum modes and no thermal expansion, times Skodje and Truhlar's tunnelling factor for a parabolic barrier. A prefactor is one saddle's rate divided by exp(−barrier/kT), so it includes the zero-point energy, which the barrier leaves out. Every method's rate has r²SCAN's prefactor, in which any other mode within 15 cm⁻¹ of zero counts as 15. The modes are the whole cell's, at the lower cutoff. Structures and charges are r²SCAN's. In, Ga and Zn count as bonded to O within 2.65, 2.35 and 2.5 Å, and to H within 2.45, 2.2 and 2.25. A bond to O is broken or made if it passes that by 0.15 Å on both sides. Coordinates are in Å from the O, the vacant site, the H or the middle of two H.", "film's_making": "The film is modelled by 7 cubic, periodic and stoichiometric cells of 162 atoms, with no surface and no hydrogen of their own. A learned potential cooled each from a melt, at 10 K/ps from 1,900 to 700 K, at no pressure. 1 more of this film's cells was dropped for beginning to crystallise. r²SCAN relaxed the cells to zero pressure, though a cube keeps a shear stress of about 1 GPa, and aged them: it put a vacancy (neutral, and +2) or a proton at each O, or a hydride beside each metal atom, relaxed, undid that and relaxed again, and kept any form that was over 0.04 eV lower with no O–O or metal–metal bond. A wider search can still find lower ones. A sputtered or ALD film isn't made so, and its structure may differ.", "known_errors": "At 34 sites r²SCAN's search was repeated with twice the effort and another seed. Of their 50 lowest barriers, 37 stayed within 0.05 eV. The rest moved by a median of 24%, and three several-fold, mostly as the defect began in another form. At the full cutoff and with opposite finite differences, 12 hops' r²SCAN prefactors moved by 0.08 of a decade (root mean square; 20%), but the harmonic approximation itself wasn't tested. Converged again in cells eight times as large, in r²SCAN at the lower cutoff, 61 barriers moved by 0.10 eV (root mean square; 12% of their mean), and most where the defect rearranges the film widely. Nine more had saddles whose filled level lay over r²SCAN's conduction edge or within 0.3 eV of it, and at least four of those ionised. Even with their electrons kept at the defect, the nine fell by 25% on average (17% in HSE06 at those structures), and two by over 75%. At the same structures, 31 r²SCAN barriers differed in VASP by 0.05 eV (root mean square; 6%). Against the RPA at the same structures, 36 barriers of defects with H were on average 12% lower in r²SCAN, and 7 to 8% in HSE06 and DD-PBE0, while HISS's scattered by 12%. For 24 of bare vacancies, the root mean square difference was 5% in HSE06 and DD-PBE0, 10% in r²SCAN and 14% in HISS. ", "lab_check": "We found no measured barrier or rate that is known to be this defect's, so these values are unchecked. Models of films' anneals and transistors' drift that were built on like calculations have missed their tests against measurements.", "cell": {"atoms": "In30 Ga6 Zn36 O90", "side_Å": 12.75, "film's_density_g/cm³": 6.14}, "site": "cell 4, site 100 (In2GaZn), an O that was chosen at random, apart from its cell's others", "charges": [{"charge": "+2", "start": {"vacant_O_site_in_the_perfect_film,_which_isn't_the_chosen_one": {"its_metals_(and_how_many_O_each_has)": "Zn at 1.90 Å (4 O), Zn at 2.11 Å (5 O), In at 2.11 Å (5 O), In at 2.21 Å (6 O)", "Bader_charge_e": -1.3, "electron's_potential_energy_over_the_mean_at_O_eV": 0.06}}, "search": "25 relaxations at neighbouring places, 64 NEBs and 61 saddles", "hops": [{"hop": "the vacancy moves", "saddles_on_the_way": 1, "film's_change": {"furthest_move": "O by 1.66 Å", "move_over_0.5_Å": "2 O and 1 Zn", "bonds_broken": "1 In–O and 1 Zn–O", "bonds_made": "2 In–O and 1 Zn–O"}, "saddle": {"its_unstable_mode_moves_most": "O", "moving_O's_metals": "Zn at 1.88 Å (4 O), Zn at 2.02 Å (5 O), In at 2.08 Å (6 O)", "atoms_within_3.5_Å_of_the_moving_O_xyz": "O 0.00 0.00 0.00; Zn 1.32 0.05 1.35; Zn -1.74 1.01 -0.17; In 0.20 -0.77 -1.93; O -1.89 -0.13 -1.97; In 0.89 2.58 -1.01; O -2.36 0.74 1.72; O 0.47 1.35 -2.69; O 2.31 -0.75 -1.97; O -1.26 2.69 -1.03; O 3.15 0.04 0.68; O 1.41 -1.76 2.30; O 0.87 0.76 3.10; O 1.40 2.94 1.00; In -0.21 -2.95 1.83", "imaginary_wavenumber_cm⁻¹": 93}, "end": {"metals_about_the_emptied_site": "In2GaZn"}, "end_over_the_start_eV": {"r²SCAN": 0.14, "HSE06": 0.15, "DD-PBE0": 0.15, "HISS": 0.17, "HSE06, relaxed": 0.13}, "barrier_eV": {"r²SCAN": 0.4, "HSE06": 0.44, "DD-PBE0": 0.44, "HISS": 0.5, "HSE06, relaxed": 0.43}, "barrier's_range_across_methods": {"eV": 0.1, "percent_of_their_mean": 23}, "zero-point_change_eV": -0.02, "rates": {"100 °C": {"prefactor_THz": 15.0, "log10_of_the_rate_per_second": {"r²SCAN": 7.8, "HSE06": 7.3, "DD-PBE0": 7.2, "HISS": 6.4, "HSE06, relaxed": 7.3}, "range_in_decades": 1.4}, "250 °C": {"prefactor_THz": 14.0, "log10_of_the_rate_per_second": {"r²SCAN": 9.3, "HSE06": 9.0, "DD-PBE0": 8.9, "HISS": 8.3, "HSE06, relaxed": 9.0}, "range_in_decades": 1.0}, "400 °C": {"prefactor_THz": 14.0, "log10_of_the_rate_per_second": {"r²SCAN": 10.1, "HSE06": 9.9, "DD-PBE0": 9.9, "HISS": 9.4, "HSE06, relaxed": 9.9}, "range_in_decades": 0.8}}}, {"hop": "the vacancy moves", "saddles_on_the_way": 2, "film's_change": {"furthest_move": "O by 1.78 Å", "move_over_0.5_Å": "5 O and 1 Zn", "bonds_broken": "3 In–O and 1 Zn–O", "bonds_made": "3 In–O and 2 Zn–O"}, "saddle": {"its_unstable_mode_moves_most": "O", "moving_O's_metals": "Ga at 1.85 Å (4 O), In at 2.10 Å (4 O), In at 2.64 Å (6 O), In at 2.64 Å (6 O)", "atoms_within_3.5_Å_of_the_moving_O_xyz": "O 0.00 0.00 0.00; Ga -0.75 -0.86 -1.45; In -1.37 0.51 1.51; In 0.44 -2.44 0.90; In 1.93 0.70 1.66; O 0.16 1.75 2.11; In 1.78 0.65 -2.01; O -1.86 -1.48 1.51; O -0.27 -2.61 -1.11; O -0.03 -0.02 -2.86; O 2.24 -1.37 1.32; O 2.99 0.92 -0.28; O -2.57 -1.00 -1.57; O 2.49 -1.49 -1.86; O 0.97 2.61 -2.03", "imaginary_wavenumber_cm⁻¹": 66}, "end": {"metals_about_the_emptied_site": "In3Ga"}, "end_over_the_start_eV": {"r²SCAN": -0.17, "HSE06": -0.18, "DD-PBE0": -0.18, "HISS": -0.18, "HSE06, relaxed": -0.18}, "barrier_eV": {"r²SCAN": 0.45, "HSE06": 0.5, "DD-PBE0": 0.5, "HISS": 0.56}, "barrier's_range_across_methods": {"eV": 0.1, "percent_of_their_mean": 20}, "zero-point_change_eV": -0.03, "other_saddles_that_slow_it": [{"over_r²SCAN's_highest_eV": {"r²SCAN": -0.05, "HSE06": -0.06, "DD-PBE0": -0.06, "HISS": -0.05}, "imaginary_wavenumber_cm⁻¹": 93, "zero-point_change_eV": -0.02, "prefactor_THz": {"100 °C": 15.0, "250 °C": 14.0, "400 °C": 14.0}}], "rates": {"100 °C": {"prefactor_THz": 130.0, "log10_of_the_rate_per_second": {"r²SCAN": 7.6, "HSE06": 7.0, "DD-PBE0": 7.0, "HISS": 6.2}, "range_in_decades": 1.4}, "250 °C": {"prefactor_THz": 130.0, "log10_of_the_rate_per_second": {"r²SCAN": 9.2, "HSE06": 8.8, "DD-PBE0": 8.8, "HISS": 8.2}, "range_in_decades": 1.0}, "400 °C": {"prefactor_THz": 130.0, "log10_of_the_rate_per_second": {"r²SCAN": 10.0, "HSE06": 9.8, "DD-PBE0": 9.7, "HISS": 9.3}, "range_in_decades": 0.8}}, "notes": ["At the saddle, relaxing in HSE06 led to another structure, with a move of 1.0 Å, so that has no value.", "Its rates count the other saddle given too, while the barrier and the prefactor beside them are those of r²SCAN's highest alone. A height over it is from single points at both saddles, as the search left them, with spin tested only at a narrow gap."]}, {"hop": "the vacancy moves", "saddles_on_the_way": 3, "at_the_highest": "a rearrangement on the way", "film's_change": {"furthest_move": "O by 2.00 Å", "move_over_0.5_Å": "6 O and 3 Zn", "bonds_broken": "3 In–O and 3 Zn–O", "bonds_made": "3 In–O, 1 Ga–O and 4 Zn–O"}, "saddle": {"its_unstable_mode_moves_most": "O", "moving_O's_metals": "In at 2.09 Å (5 O), In at 2.09 Å (5 O), Ga at 2.19 Å (5 O)", "atoms_within_3.5_Å_of_the_moving_O_xyz": "O 0.00 0.00 0.00; In 0.81 0.69 -1.80; In 0.77 -1.18 1.55; Ga -1.60 0.55 1.39; Zn -1.74 -1.47 -1.23; O -2.63 -0.37 0.15; O -0.49 0.03 2.77; O -0.99 1.86 -2.08; Zn 2.25 1.72 1.10; O -0.14 -2.56 -1.67; O -1.37 2.45 1.27; O 2.07 2.15 -0.94; Ga 1.68 -2.40 -1.25; O 2.35 -0.88 -1.99; O 2.40 -0.02 2.13; O 2.30 -2.25 0.52; Zn -2.83 0.93 -1.47; O -0.29 -2.95 1.67", "imaginary_wavenumber_cm⁻¹": 74}, "end": {"metals_about_the_emptied_site": "In2GaZn"}, "end_over_the_start_eV": {"r²SCAN": 0.37, "HSE06": 0.37, "DD-PBE0": 0.38, "HISS": 0.42, "HSE06, relaxed": 0.38}, "barrier_eV": {"r²SCAN": 0.52, "HSE06": 0.55, "DD-PBE0": 0.55, "HISS": 0.63, "HSE06, relaxed": 0.56}, "barrier's_range_across_methods": {"eV": 0.11, "percent_of_their_mean": 20}, "zero-point_change_eV": -0.04, "other_saddles_that_slow_it": [{"over_r²SCAN's_highest_eV": {"r²SCAN": -0.02, "HSE06": -0.05, "DD-PBE0": -0.05, "HISS": -0.13}, "imaginary_wavenumber_cm⁻¹": 114, "zero-point_change_eV": -0.02, "prefactor_THz": {"100 °C": 8.5, "250 °C": 8.5, "400 °C": 8.6}}], "rates": {"100 °C": {"prefactor_THz": 15.0, "log10_of_the_rate_per_second": {"r²SCAN": 5.8, "HSE06": 5.6, "DD-PBE0": 5.6, "HISS": 4.6, "HSE06, relaxed": 5.5}, "range_in_decades": 1.2}, "250 °C": {"prefactor_THz": 14.0, "log10_of_the_rate_per_second": {"r²SCAN": 7.8, "HSE06": 7.6, "DD-PBE0": 7.6, "HISS": 7.0, "HSE06, relaxed": 7.5}, "range_in_decades": 0.8}, "400 °C": {"prefactor_THz": 13.0, "log10_of_the_rate_per_second": {"r²SCAN": 8.9, "HSE06": 8.8, "DD-PBE0": 8.8, "HISS": 8.3, "HSE06, relaxed": 8.7}, "range_in_decades": 0.6}}, "notes": ["Its rates count the other saddle given too, while the barrier and the prefactor beside them are those of r²SCAN's highest alone. A height over it is from single points at both saddles, as the search left them, with spin tested only at a narrow gap. Relaxed HSE06 takes HSE06's."]}, {"hop": "the vacancy moves", "saddles_on_the_way": 5, "film's_change": {"furthest_move": "O by 2.96 Å", "move_over_0.5_Å": "5 O, 2 In and 4 Zn", "bonds_broken": "5 In–O, 1 Ga–O and 6 Zn–O", "bonds_made": "6 In–O, 2 Ga–O and 6 Zn–O"}, "saddle": {"its_unstable_mode_moves_most": "O", "moving_O's_metals": "Zn at 2.00 Å (4 O), Zn at 2.11 Å (4 O), In at 2.17 Å (6 O)", "atoms_within_3.5_Å_of_the_moving_O_xyz": "O 0.00 0.00 0.00; Zn -0.12 -0.94 1.76; Zn -0.98 -0.04 -1.87; In 0.31 1.95 0.90; In 1.46 -1.84 -1.37; O 0.01 0.85 2.73; O 0.72 -0.47 -2.82; O -1.44 -2.13 -1.73; O -1.85 -1.90 1.72; O 0.54 3.07 -0.75; O 2.43 1.66 1.55; O -1.98 2.61 0.81; O 0.71 -3.34 -0.08; Ga -3.06 1.14 1.03; O -3.45 -0.03 -0.28; Zn 3.38 0.18 0.73; In -2.76 -2.10 -0.13", "imaginary_wavenumber_cm⁻¹": 41}, "end": {"metals_about_the_emptied_site": "In2Zn2"}, "end_over_the_start_eV": {"r²SCAN": -0.41, "HSE06": -0.49, "DD-PBE0": -0.49, "HISS": -0.6, "HSE06, relaxed": -0.48}, "barrier_eV": {"r²SCAN": 0.97, "HSE06": 0.91, "DD-PBE0": 0.91, "HISS": 0.92}, "barrier's_range_across_methods": {"eV": 0.07, "percent_of_their_mean": 7}, "zero-point_change_eV": 0.0, "rates": {"100 °C": {"prefactor_THz": 2.5, "log10_of_the_rate_per_second": {"r²SCAN": -0.7, "HSE06": 0.2, "DD-PBE0": 0.1, "HISS": -0.1}, "range_in_decades": 0.9}, "250 °C": {"prefactor_THz": 2.6, "log10_of_the_rate_per_second": {"r²SCAN": 3.1, "HSE06": 3.7, "DD-PBE0": 3.7, "HISS": 3.5}, "range_in_decades": 0.6}, "400 °C": {"prefactor_THz": 2.7, "log10_of_the_rate_per_second": {"r²SCAN": 5.2, "HSE06": 5.6, "DD-PBE0": 5.6, "HISS": 5.5}, "range_in_decades": 0.5}}, "notes": ["At the saddle, a run in relaxed HSE06 failed."]}], "notes": ["The search also has a saddle that r²SCAN converged from a structure to which HSE06 had carried a higher one."]}, {"charge": "0", "start": {"vacant_O_site_in_the_perfect_film": {"its_metals_(and_how_many_O_each_has)": "Ga at 1.84 Å (4 O), Zn at 1.99 Å (5 O), In at 2.13 Å (5 O), In at 2.47 Å (6 O)", "Bader_charge_e": -1.31, "electron's_potential_energy_over_the_mean_at_O_eV": -0.32}, "trapped_electrons": {"of_the_highest_filled_level": "Ga with 3 O has 21% (and gains 0.70 e), In with 4 O has 13% (and gains 0.44 e)", "closest_of_those_metals": "Ga–In at 2.70 Å, against 3.34 in the perfect film"}}, "search": "13 relaxations at neighbouring places, 16 NEBs and 16 saddles", "ionising": "It can give electrons to the conduction band. In r²SCAN the lowest such way found has its top 0.74 eV over the start. That is only an upper bound, and has no rate, since the band lies well over its true edge at this k-point. That way is lower than any hop that was found at this charge, so in r²SCAN it would probably ionise first.", "hops": [{"hop": "the vacancy moves", "saddles_on_the_way": 1, "film's_change": {"furthest_move": "O by 3.19 Å", "move_over_0.5_Å": "1 O", "bonds_broken": "1 In–O and 1 Zn–O", "bonds_made": "1 In–O, 1 Ga–O and 1 Zn–O"}, "saddle": {"its_unstable_mode_moves_most": "O", "moving_O's_metals": "Zn at 2.00 Å (5 O), Ga at 2.01 Å (4 O), In at 2.09 Å (5 O), Zn at 2.31 Å (6 O)", "atoms_within_3.5_Å_of_the_moving_O_xyz": "O 0.00 0.00 0.00; Zn 0.93 -1.46 -1.00; Ga -0.30 -0.49 1.92; In 0.60 1.97 0.39; Zn -2.08 -0.77 -0.65; O -0.65 1.40 2.13; O -1.52 -1.77 1.28; O -0.87 -1.84 -1.83; O 1.33 -0.14 -2.61; O 2.56 1.52 0.91; O -3.11 0.83 0.14; In 2.59 -0.23 1.99; In -0.68 -0.22 -3.21", "imaginary_wavenumber_cm⁻¹": 121}, "end": {"trapped_electrons": {"of_the_highest_filled_level": "In with 4 O has 24% (and gains 0.71 e), Zn with 3 O has 16% (and gains 0.32 e)", "closest_of_those_metals": "In–Zn at 2.67 Å, against 3.16 in the perfect film"}, "metals_about_the_emptied_site": "In2Zn"}, "end_over_the_start_eV": {"r²SCAN": -0.86, "HSE06": -0.87, "DD-PBE0": -0.87, "HISS": -0.87, "HSE06, relaxed": -0.87}, "barrier_eV": {"r²SCAN": 0.87, "HSE06": 1.06, "DD-PBE0": 1.13, "HISS": 1.42, "HSE06, relaxed": 1.07}, "barrier's_range_across_methods": {"eV": 0.55, "percent_of_their_mean": 49}, "zero-point_change_eV": -0.04, "rates": {"100 °C": {"prefactor_THz": 32.0, "log10_of_the_rate_per_second": {"DD-PBE0": -1.7}}, "250 °C": {"prefactor_THz": 28.0, "log10_of_the_rate_per_second": {"DD-PBE0": 2.6}}, "400 °C": {"prefactor_THz": 27.0, "log10_of_the_rate_per_second": {"DD-PBE0": 5.0}}}, "notes": ["At the saddle, in r²SCAN, HSE06, HISS and relaxed HSE06, the highest filled level lies over the conduction edge or within 0.3 eV of it, so in a larger cell the band may take its electrons.", "At the end, in r²SCAN, the highest filled level lies over the conduction edge or within 0.3 eV of it, so in a larger cell the band may take its electrons."]}]}], "note_on_the_runs": "A run of rough relaxations has up to four, with the time of all and the steps of the longest.", "run_times": ["rough r²SCAN relaxations of a search, in our DFT code, 14 runs (161 atoms): 40 to 271 s each on 8 vCPUs (AMD EPYC, Intel Xeon).", "rough r²SCAN bands, with their saddles and descents, in our DFT code, 80 runs (161 atoms): 56 to 789 s each on 8 vCPUs (AMD EPYC, Intel Xeon).", "r²SCAN saddle search and single point, in our DFT code, 6 runs (161 atoms): 159 to 365 s each on 8 vCPUs (AMD EPYC, Intel Xeon).", "HSE06 saddle search and single point, in our DFT code, 3 runs (161 atoms): 732 to 2,963 s each on 16 vCPUs (AMD EPYC, Intel Xeon).", "a rough r²SCAN saddle and its descents, in our DFT code (161 atoms): 1,067 s on 4 vCPUs (Intel Xeon).", "single points in HSE06, DD-PBE0, HISS, with the search for lower states, in our DFT code, 2 runs (161 atoms): 37 s each on one H100.", "HSE06 saddle search and single point, in our DFT code (161 atoms): 27 s on one H100.", "r²SCAN relaxation and single point, in our DFT code, 5 runs (161 atoms): 122 to 395 s each on 8 vCPUs (AMD EPYC, Intel Xeon).", "HSE06 relaxation and single point, in our DFT code (161 atoms): 21 s on one H100.", "the whole cell's rough r²SCAN force constants, by finite differences, in our DFT code, 6 runs (161 atoms): 152 to 162 s each on one H200.", "the whole cell's rough r²SCAN force constants, by finite differences, in our DFT code, 4 runs (161 atoms): 171 to 221 s each on one H100.", "single points in HSE06, DD-PBE0, HISS, with the search for lower states, in our DFT code, 8 runs (161 atoms): 667 to 4,737 s each on 16 vCPUs (AMD EPYC, Intel Xeon).", "HSE06 relaxation and single point, in our DFT code, 4 runs (161 atoms): 543 to 922 s each on 16 vCPUs (AMD EPYC, Intel Xeon).", "single points in r²SCAN, HSE06, DD-PBE0, HISS, with the search for lower states, in our DFT code, 7 runs (161 atoms): 40 to 62 s each on one H100."]}